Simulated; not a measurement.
{"kind": "a ferroelectric domain wall", "material": "Hf₀.₇₅Ti₀.₂₅O₂ (ordered, with one Ti in each 12-atom cell)", "phase": "the polar orthorhombic phase (Pca2₁), with its long axis a, its polar and spacer layers of oxygen stacked along b, and its polar axis c. Its non-polar parent is taken as the cubic fluorite", "condition": "on its own relaxed lattice", "wall": "180° wall on (100), with the tetragonal pattern kept and the polar layers in register", "domains": "B is A under the operation (−a,b,−c) about a cation's site of the cubic fluorite. The tetragonal pattern is the oxygen columns' alternating shift along a.", "route": "As the wall moves, each oxygen stays within its own tetrahedron of cations.", "method": "Plane-wave PAW DFT at 0 K, with no applied field and no zero-point energy, in the DFT code, whose builds are named with the runs below. The main method is r²SCAN+rVV10, on whose forces the structures were relaxed. The periodic cell has 120 sites and two walls, and is 52 Å long. The learned potential PET-MAD proposed some starts and steps.", "no_result": "On relaxing in r²SCAN+rVV10, even a single domain left its structure, once its symmetry was no longer held.", "run_times": ["r²SCAN+rVV10 relaxation of the unit cell, with starts or steps proposed by the learned potential PET-MAD, and its Berry phases (12 atoms): 344 s on 8 vCPUs (Intel Xeon).", "r²SCAN+rVV10 relaxations and elastic bands of a clean wall in the DFT code, with starts or steps proposed by the learned potential PET-MAD and a rough term for long-range fields (120 atoms): 1,106 s on 16 vCPUs (Intel Xeon).", "r²SCAN relaxation of the unit cell, with starts or steps proposed by the learned potential PET-MAD, and its Berry phases (12 atoms): 229 s on 8 vCPUs (Intel Xeon).", "r²SCAN relaxations and elastic bands of a clean wall in the DFT code, with starts or steps proposed by the learned potential PET-MAD and a rough term for long-range fields (120 atoms): 341 s on 16 vCPUs (Intel Xeon).", "PBEsol relaxation of the unit cell, with starts or steps proposed by the learned potential PET-MAD, and its Berry phases (12 atoms): 1,138 s on 8 vCPUs (Intel Xeon).", "PBEsol relaxations and elastic bands of a clean wall in the DFT code, with starts or steps proposed by the learned potential PET-MAD and a rough term for long-range fields (120 atoms): 398 s on 16 vCPUs (Intel Xeon)."]}